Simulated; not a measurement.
{"material": "R-3m Al₄C₃(0001) on F-43m BeS(111)B", "family": "junctions of semiconductors and insulators", "design": {"substrate": "BeS", "film": "Al4C3", "fit": 1}, "method": "One abrupt interface between two stoichiometric slabs in vacuum, at 0 K, with the film strained to the substrate. Indices are on the axes of each space group's standard setting. Each crystal was relaxed beforehand in r²SCAN+rVV10 in VASP. The learned potential PET-MAD ranked its faces and endings, and with D3 chose the arrangement, and but for magnetic metals and some other magnets set the film's thinning and inner displacements and each slab's far face, which DFT holds as they are. r²SCAN+rVV10 in our DFT code (PAW, 480 eV, dipole correction) relaxed up to 6 Å on each side of the interface, and the same atoms of each slab alone, for up to three pairs of endings. The values are those of the pair with the highest work of separation less the cost of its two cuts, which is the potential's less what the bare slabs gain in DFT. Band edges are those of the unstrained bulk crystals in HSE06, plus any spin–orbit shift from r²SCAN in VASP, lined up by the atoms' potentials in each slab's middle, and followed to the interface along any field there.", "check_against_measurements": {"summary": "The valence offsets were compared with published measurements on 103 pairs, whatever face was measured, and the conduction offsets on 40, many of them derived from measured gaps. They were 0.91 and 0.93 eV off (root mean square). Half of the valence offsets were within 0.38 eV, but 19 missed by over 1 eV, and the worst by 3.9 eV. Sorted afterwards, those with a face that is said to be made neutral by a partly filled plane, or with a warning of a field, did no better than predicting no change, and those with a gap of over 6 eV were about 1.2 eV off. The work and the dipole are unchecked. About a fifth of the library was added after this comparison: most of its magnets, ordered alloys and semimetals, every crystal of over 24 atoms, and those with Pr, Nd or a noble gas.", "properties": {"valence offset": {"bar": "missed, with a mean error in a change of 0.92 eV, against a bar of 0.35 and 1.76 for predicting no change", "least_change_taken_as_resolved": "0.95 eV"}, "conduction offset": {"bar": "missed, with a mean error in a change of 0.70 eV, against a bar of 0.35 and 1.42 for predicting no change", "least_change_taken_as_resolved": "0.95 eV"}}}, "known_limit": "Our DFT code often warns that a k-mesh, which is shifted off Γ, lacks the crystal's symmetry. For 107 bulk crystals with that warning, the HSE06 gaps were within 0.1 eV of VASP's. Its effect on the slabs is untested.", "warnings": ["Nothing tests how far the two crystals would react in time, or whether this interface could be grown. Other faces, endings or oxygen contents can give very different values."], "caution": "Some of these results are doubtful; see the notes after them.", "substrate": {"formula": "BeS", "space_group": "F-43m", "lattice_lengths_A": [4.865, 4.865, 4.865], "face": "(111)B", "cells_in_the_ending": 4, "outer_planes_before_relaxing": "Be, S₄ at 2.1 Å, Be₄ at 2.8 Å", "on_the_relaxed_bare_face": "each element's outermost atom lies at a depth of 0.0 Å for Be and 0.4 Å for S", "hse06_gap_eV": 4.08, "r2scan_rvv10_gap_without_spin_orbit_coupling_eV": 3.53, "spin_orbit_coupling_included": false, "bare_ionisation_energy_eV": 6.93, "bare_electron_affinity_eV": 2.86}, "film": {"formula": "Al4C3", "space_group": "R-3m", "lattice_lengths_A": [3.33, 3.33, 24.898], "face": "(0001)", "cells_in_the_ending": 1, "outer_planes_before_relaxing": "Al, C at 0.3 Å, Al at 2.2 Å", "on_the_relaxed_bare_face": "each element's outermost atom lies at a depth of 0.0 Å for Al and 0.2 Å for C", "note": "The lattice lengths are the unstrained crystal's, and the bare levels the strained film's.", "hse06_gap_eV": 2.14, "r2scan_rvv10_gap_without_spin_orbit_coupling_eV": 1.67, "spin_orbit_coupling_included": false, "bare_ionisation_energy_eV": 5.17, "bare_electron_affinity_eV": 3.02}, "fit": "4 cells of Al₄C₃(0001) on 4 of BeS(111)B, with [2-1-10] along [10-1], in 41.0 Å² and 148 atoms; the film is strained by +3.3% and +3.3% in the plane and −0.8% along its normal", "values": {"valence_offset_eV": 1.77, "conduction_offset_eV": -0.17, "work_of_separation_J_per_m2": 1.53, "shortest_distance_across_A": 1.66, "interface_dipole_eV": 0.0, "alignment": "straddling (type I), with the lower conduction edge in Al₄C₃ and the higher valence edge in Al₄C₃"}, "standard_errors": {}, "definitions": {"valence_offset_eV": "The film's valence edge less the substrate's.", "conduction_offset_eV": "The film's conduction edge less the substrate's.", "work_of_separation_J_per_m2": "The energy to part the interface into two relaxed slabs, with the film still strained.", "shortest_distance_across_A": "The shortest distance between an atom of the substrate and one of the film.", "interface_dipole_eV": "How far joining raises the film's levels against the substrate's, from where a common vacuum level puts them."}, "search": ["the learned potential PET-MAD, with D3's dispersion, relaxed 32 placings of 2 pairs of endings, and has a work of separation of 1.54 J/m² for this one", "BeS(111)B is made neutral by a partly filled outer plane, and ends, before relaxing and in 4 cells of its face, in Be, S₄ at 2.1 Å, Be₄ at 2.8 Å", "Al₄C₃ ends, before relaxing and in one cell of its face, in Al, C at 0.3 Å, Al at 2.2 Å"], "other_endings": ["in the same DFT with BeS ending in S₃, Be₄ at 0.7 Å, S₄ at 2.8 Å, which ranks 1.52 J/m² behind: valence offset +2.47 eV, conduction offset +0.53 eV, dipole −0.31 eV and work of separation 0.50 J/m², with a bare ionisation energy of 7.95 eV for BeS and Al–S nearest across (its joined cell's furthest atom, of Be, moved 0.43 Å; less sure, for a field in a slab, next to no gap in the joined cell and states deep in a bare slab's gap)"], "bonding": "shortest distance across 1.66 Å (C–Be, the film's atom first); contacts within 1.17 times their covalent radii and 0.7 Å of both atoms' shortest: C–Be 2.4 per nm² at 1.66 Å, Al–S 2.4 per nm² at 2.53 Å", "structure": {"cell_A": [[6.88, 0.0, 0.0], [-3.44, 5.958, 0.0], [0.0, 0.0, 60.48]], "symbols": "Be Be Be S S S S Be Be Be Be S S S S Be Be Be Be S S S S Be Be Be Be S S S S Be Be Be Be S S S S Be Be Be Be S S S S Be Be Be Be S S S S Be Be Be Be S S S S Be Al C Al C Al C Al Al C Al C Al C Al Al C Al C Al C Al Al C Al C Al C Al Al C Al C Al C Al Al C Al C Al C Al Al C Al C Al C Al Al C Al C Al C Al Al C Al C Al C Al Al C Al C Al C Al Al C Al C Al C Al Al C Al C Al C Al", "substrate_atoms": 64, "positions_from_the_learned_potential_A": [[0.1, 3.92, 7.68], [1.72, 1.1, 7.68], [3.35, 3.92, 7.68], [3.5, 1.95, 7.76], [1.72, 5.04, 7.77], [-0.06, 1.95, 7.77], [-1.72, 4.97, 7.79], [1.72, 4.96, 9.87], [3.45, 1.98, 9.87], [-1.72, 4.96, 9.96], [-0.0, 1.98, 9.87], [5.16, 2.97, 10.6], [6.88, 0.0, 10.6], [1.72, 2.98, 10.61], [0.01, 5.96, 10.6], [0.0, -0.0, 12.7], [-1.72, 2.98, 12.7], [3.44, -0.0, 12.7], [1.72, 2.98, 12.7], [0.0, 3.97, 13.4], [1.72, 0.99, 13.4], [3.44, 3.97, 13.4], [5.16, 0.99, 13.4], [1.72, 0.99, 15.51], [0.0, 3.97, 15.51], [5.16, 0.99, 15.51], [3.44, 3.97, 15.51], [1.72, 4.96, 16.21], [3.44, 1.99, 16.21], [-1.72, 4.96, 16.21], [0.0, 1.99, 16.21], [3.44, 1.99, 18.32], [1.72, 4.96, 18.32], [0.0, 1.99, 18.32], [-1.72, 4.96, 18.32], [0.0, -0.0, 19.02], [-1.72, 2.98, 19.02], [3.44, -0.0, 19.02], [1.72, 2.98, 19.02], [-1.72, 2.98, 21.13], [-3.44, 5.96, 21.13], [1.72, 2.98, 21.13], [-0.0, 5.96, 21.13], [1.72, 0.99, 21.83], [0.0, 3.97, 21.83], [5.16, 0.99, 21.83], [3.44, 3.97, 21.83], [-0.0, 3.98, 23.91], [1.72, 1.0, 23.91], [3.44, 3.98, 23.91], [5.16, 0.99, 23.91], [3.44, 1.99, 24.6], [1.72, 4.97, 24.68], [-0.0, 1.99, 24.6], [-1.72, 4.97, 24.6], [1.72, 4.97, 26.78], [3.49, 2.02, 26.66], [-1.72, 4.91, 26.67], [-0.05, 2.02, 26.67], [-1.72, 2.98, 27.44], [0.05, 0.04, 27.44], [1.72, 2.92, 27.44], [3.38, 0.04, 27.44], [1.72, 1.0, 28.56], [-0.0, 3.98, 52.8], [-1.72, 2.99, 52.61], [-1.72, 2.99, 50.67], [-0.0, 3.99, 49.69], [-0.0, 2.0, 48.71], [-0.0, 2.0, 46.8], [-0.0, 3.99, 46.48], [-0.0, 2.0, 44.67], [-0.0, 3.99, 44.35], [-0.0, 3.99, 42.44], [-0.01, 2.0, 41.46], [1.71, 2.99, 40.48], [1.72, 2.99, 38.57], [-0.0, 2.0, 38.24], [-0.0, 0.02, 36.44], [-0.0, 2.0, 36.12], [0.01, 1.99, 34.21], [-1.73, 2.99, 33.27], [-0.03, 3.97, 32.25], [-0.02, 3.98, 30.35], [0.09, 5.92, 30.05], [5.16, 1.0, 52.8], [3.44, 0.01, 52.61], [3.44, 0.02, 50.67], [5.16, 1.01, 49.69], [1.72, 4.98, 48.71], [1.72, 4.98, 46.8], [5.15, 1.01, 46.48], [1.71, 4.98, 44.67], [5.16, 1.01, 44.35], [5.15, 1.01, 42.44], [1.71, 4.98, 41.46], [-0.0, 0.02, 40.48], [-0.0, 0.02, 38.57], [1.72, 4.98, 38.24], [1.71, 2.99, 36.44], [1.72, 4.98, 36.12], [1.72, 4.98, 34.19], [3.42, 0.02, 33.23], [5.15, 1.04, 32.25], [5.15, 1.02, 30.35], [-1.73, 2.99, 29.93], [3.44, 3.98, 52.8], [1.72, 2.99, 52.61], [1.72, 2.99, 50.67], [3.44, 3.99, 49.69], [3.44, 2.0, 48.71], [3.44, 2.0, 46.8], [3.43, 3.99, 46.48], [3.43, 2.0, 44.67], [3.44, 3.99, 44.35], [3.43, 3.99, 42.44], [3.43, 2.0, 41.46], [-1.72, 2.99, 40.48], [-1.72, 2.99, 38.57], [3.43, 2.0, 38.24], [3.43, 0.02, 36.44], [3.44, 2.0, 36.12], [3.42, 1.99, 34.21], [1.71, 2.97, 33.23], [3.46, 3.97, 32.25], [3.45, 3.98, 30.35], [3.34, 5.92, 30.05], [1.72, 1.0, 52.8], [-0.0, 0.01, 52.61], [-0.0, 0.02, 50.67], [1.72, 1.01, 49.69], [-1.72, 4.98, 48.71], [-1.72, 4.98, 46.8], [1.72, 1.01, 46.48], [-1.72, 4.98, 44.67], [1.72, 1.01, 44.35], [1.71, 1.01, 42.44], [-1.73, 4.98, 41.46], [3.43, 0.02, 40.48], [3.44, 0.02, 38.57], [-1.72, 4.98, 38.24], [-1.72, 2.99, 36.44], [-1.72, 4.98, 36.12], [-1.72, 4.99, 34.21], [0.01, 0.02, 33.23], [1.71, 1.0, 32.2], [1.71, 1.0, 30.23], [1.71, 3.1, 30.05]], "relaxed_positions_A": [[0.1, 3.92, 7.68], [1.72, 1.1, 7.68], [3.35, 3.92, 7.68], [3.5, 1.95, 7.76], [1.72, 5.04, 7.77], [-0.06, 1.95, 7.77], [-1.72, 4.97, 7.79], [1.72, 4.96, 9.87], [3.45, 1.98, 9.87], [-1.72, 4.96, 9.96], [-0.0, 1.98, 9.87], [5.16, 2.97, 10.6], [6.88, 0.0, 10.6], [1.72, 2.98, 10.61], [0.01, 5.96, 10.6], [0.0, 0.0, 12.7], [-1.72, 2.98, 12.7], [3.44, 0.0, 12.7], [1.72, 2.98, 12.7], [0.0, 3.97, 13.4], [1.72, 0.99, 13.4], [3.44, 3.97, 13.4], [5.16, 0.99, 13.4], [1.72, 0.99, 15.51], [0.0, 3.97, 15.51], [5.16, 0.99, 15.51], [3.44, 3.97, 15.51], [1.72, 4.96, 16.21], [3.44, 1.99, 16.21], [-1.72, 4.96, 16.21], [0.0, 1.99, 16.21], [3.44, 1.99, 18.32], [1.72, 4.96, 18.32], [0.0, 1.99, 18.32], [-1.72, 4.96, 18.32], [0.0, 0.0, 19.02], [-1.72, 2.98, 19.02], [3.44, 0.0, 19.02], [1.72, 2.98, 19.02], [-1.72, 2.98, 21.13], [-3.44, 5.96, 21.13], [1.72, 2.98, 21.13], [0.0, 5.96, 21.13], [1.72, 0.99, 21.83], [0.0, 3.97, 21.83], [5.16, 0.99, 21.83], [3.44, 3.97, 21.83], [0.0, 3.98, 23.93], [1.72, 1.0, 23.92], [3.44, 3.98, 23.93], [5.16, 0.99, 23.93], [3.44, 1.99, 24.61], [1.72, 4.97, 24.69], [-0.0, 1.99, 24.61], [-1.72, 4.97, 24.61], [1.72, 4.97, 26.81], [3.48, 2.02, 26.69], [-1.72, 4.92, 26.69], [-0.05, 2.02, 26.69], [-1.72, 2.98, 27.44], [0.05, 0.03, 27.45], [1.72, 2.93, 27.45], [3.39, 0.03, 27.45], [1.72, 1.0, 28.62], [-0.0, 3.98, 52.85], [-1.72, 2.98, 52.66], [-1.72, 2.99, 50.72], [-0.0, 3.98, 49.73], [0.0, 1.99, 48.76], [-0.0, 1.99, 46.85], [-0.0, 3.98, 46.53], [-0.0, 1.99, 44.72], [-0.0, 3.98, 44.4], [-0.0, 3.98, 42.49], [-0.0, 1.99, 41.51], [1.72, 2.99, 40.53], [1.72, 2.99, 38.61], [-0.0, 1.99, 38.29], [-0.0, 0.01, 36.49], [-0.0, 1.99, 36.16], [0.01, 1.99, 34.26], [-1.72, 2.99, 33.3], [-0.04, 3.96, 32.29], [-0.02, 3.97, 30.38], [0.09, 5.91, 30.1], [5.16, 1.0, 52.85], [3.44, 0.0, 52.66], [3.44, 0.01, 50.72], [5.16, 1.0, 49.73], [1.72, 4.97, 48.76], [1.72, 4.97, 46.85], [5.16, 1.0, 46.53], [1.72, 4.97, 44.72], [5.16, 1.0, 44.4], [5.16, 1.0, 42.49], [1.72, 4.97, 41.51], [-0.0, 0.01, 40.53], [-0.0, 0.01, 38.61], [1.72, 4.97, 38.29], [1.72, 2.99, 36.49], [1.72, 4.97, 36.16], [1.72, 4.97, 34.24], [3.41, 0.02, 33.26], [5.16, 1.04, 32.29], [5.16, 1.02, 30.38], [-1.72, 2.99, 29.98], [3.44, 3.98, 52.85], [1.72, 2.98, 52.66], [1.72, 2.99, 50.72], [3.44, 3.98, 49.73], [3.44, 1.99, 48.76], [3.44, 1.99, 46.85], [3.44, 3.98, 46.53], [3.44, 1.99, 44.72], [3.44, 3.98, 44.4], [3.44, 3.98, 42.49], [3.44, 1.99, 41.51], [-1.72, 2.99, 40.53], [-1.72, 2.99, 38.61], [3.44, 1.99, 38.29], [3.44, 0.01, 36.49], [3.44, 1.99, 36.16], [3.42, 1.99, 34.26], [1.72, 2.96, 33.26], [3.47, 3.96, 32.29], [3.45, 3.97, 30.38], [3.34, 5.91, 30.1], [1.72, 1.0, 52.85], [-0.0, 0.0, 52.66], [-0.0, 0.01, 50.72], [1.72, 1.0, 49.73], [-1.72, 4.97, 48.76], [-1.72, 4.97, 46.85], [1.72, 1.0, 46.53], [-1.72, 4.97, 44.72], [1.72, 1.0, 44.4], [1.72, 1.0, 42.49], [-1.72, 4.97, 41.51], [3.44, 0.01, 40.53], [3.44, 0.01, 38.61], [-1.72, 4.97, 38.29], [-1.72, 2.99, 36.49], [-1.72, 4.97, 36.16], [-1.72, 4.99, 34.26], [0.02, 0.02, 33.26], [1.72, 1.0, 32.26], [1.72, 1.0, 30.28], [1.72, 3.09, 30.1]], "largest_force_eV_per_A": 0.04}, "notes_on_the_results": {"warnings": ["BeS's bare levels, and so the dipole, are those of its partly filled plane, and may be far from a real surface's. So may the line-up, where the crystals hardly bond.", "The joined cell has rearranged, moving an atom of Be in BeS by 2.2 Å, and another search could end elsewhere.", "Alone, the slab of BeS has rearranged, moving an atom of Be by 2.6 Å. Its bare levels are that slab's, and the work is measured against it."]}, "run_times": ["structure search with the learned potential PET-MAD and D3 (148 atoms): 266 s on 16 vCPUs (AMD EPYC).", "r²SCAN+rVV10 potentials and edges of a bulk crystal in our DFT code, 2 runs (2 to 7 atoms): 4 to 5 s each on 16 vCPUs (AMD EPYC).", "HSE06 band edges of a bulk crystal in our DFT code, 2 runs (2 to 7 atoms): 6 to 17 s each on 16 vCPUs (AMD EPYC).", "r²SCAN+rVV10 relaxation of a slab in our DFT code, 5 runs (64 to 148 atoms): 57 to 924 s each on 16 vCPUs (AMD EPYC, Intel Xeon).", "r²SCAN+rVV10 single point of a slab in our DFT code, 5 runs (64 to 148 atoms): 23 to 256 s each on 16 vCPUs (Intel Xeon)."]}